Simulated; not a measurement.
{"formula": "Cm3ReN6", "space_group": "Cmc2_1", "property": "magnetic ground state among collinear orders", "method": {"name": "r²SCAN", "program": "dft", "known_error": "On compounds of Ce, Yb and the actinides in our tests, it told rightly whether a magnet has a net moment or is an antiferromagnet in 29 of 41, and gave moments to 30 of 43 that have no magnetic order."}, "notes": ["The moments are spins alone, and a site's is that within a sphere whose radius is about 0.4 of its atom's shortest bond.", "A label such as Cm1 counts that element's sites, in the structure's order.", "The values with spin–orbit coupling rest on a further run, with no atom moved and the spins started along c. All the others leave it out.", "The polarisation is averaged over about 0.1 eV.", "Nearly all the compounds of Cm from which the hull is built are copies of like elements' compounds, so a missing competing phase is likelier than usual.", "r²SCAN can give a metal moments that are too large, or that the real one lacks, and can choose the wrong order."], "caution": "Some of these results are doubtful; see the notes after them.", "structure": {"cell": {"a": 9.218, "b": 11.774, "c": 5.521}, "sites": [["Cm", "4a", 0, 0.1015, 0], ["Cm", "8b", 0.1974, 0.3981, 0.0275], ["Re", "4a", 0, 0.305, 0.5746], ["N", "4a", 0, 0.2922, 0.2452], ["N", "4a", 0, 0.45, 0.684], ["N", "8b", 0.1537, 0.2401, 0.7244], ["N", "8b", 0.1562, 0.012, 0.2655]], "relaxed_in": "r²SCAN", "starting_structure": "a guess, made by putting other elements into another crystal's structure, with its cell estimated from like compounds, by learned potentials and a fit to DFT's volumes"}, "values": {"magnetic_order": "ferromagnetic", "kind_of_order_is_decided_in_this_method": true, "net_moment_μB_per_formula_unit": 19.0, "magnetisation_T": 1.48, "site_moments_μB": {"Cm1": 6.07, "Cm2": 6.08, "Re": 0.04, "N1": -0.07, "N2": -0.03, "N3": -0.06, "N4": -0.49}, "spin_polarisation_at_fermi_level_percent": 100, "whole_band_gap_of_the_insulating_spin_eV": 2.86, "with_spin_orbit": {"sizes_of_spin_moments_μB": {"Cm": 5.86, "N": {"from": 0.03, "to": 0.46}}, "net_spin_moment_μB_per_formula_unit": 18.5}, "without_it_on_the_same_k_points": {"sizes_of_spin_moments_μB": {"Cm": 6.07, "N": {"from": 0.03, "to": 0.49}}, "net_spin_moment_μB_per_formula_unit": 19.0}, "list_of_orders": [{"order": "parallel spins", "energy_meV_per_magnetic_atom": 0}, {"order": "spins opposed in none of the Cm2–Cm2 pairs at 3.64 Å, none of the Cm1–Cm1 pairs at 3.65 Å, all of the Cm1–Cm2 pairs at 3.94 Å, all of the Cm2–Cm2 pairs at 4.55 Å and none at 5.16 Å", "energy_meV_per_magnetic_atom": 9.3}, {"order": "spins opposed in all of the Cm2–Cm2 pairs at 3.64 Å, none of the Cm1–Cm1 pairs at 3.65 Å, half of the Cm1–Cm2 pairs at 3.94 Å, half of the Cm2–Cm2 pairs at 4.55 Å and all at 5.16 Å", "energy_meV_per_magnetic_atom": 11.5}]}, "ground_state": {"method": "r²SCAN", "program": "dft", "energy_above_hull_meV_per_atom": 28}, "notes_on_the_results": {"notes": ["By their coarse meshes of k-points, the list's energies can be several meV off.", "The pairs that N bridges at over 140° are Cm–N–Cm at 5.16 Å (146°).", "This is the lowest state found from 13 collinear starts. The list's distances and energies, per Cm, are from rougher runs with fewer k-points, on the structure relaxed from parallel spins. With the two compared states relaxed and with the full k-points, the best other state lies 8.3 meV per Cm higher. The list leaves out further states, from +86 up.", "It is a half-metal, with its gap in the minority spin."]}}